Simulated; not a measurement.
{"formula": "GdY7O12", "space_group": "I2_12_12_1", "property": "magnetic ground state among collinear orders", "method": {"name": "r²SCAN", "program": "dft", "known_error": "On compounds whose moments are Gd's in our tests, it told rightly whether a magnet has a net moment or is an antiferromagnet in 74 of 88, and gave a net moment to 14 of the 68 antiferromagnets. Its competing phases and elements may have used one too. Put on one zero, their energies agreed within 0.13 meV per atom in nine of ten, but about one magnetic run in fifty ended in another state."}, "notes": ["The moments are spins alone, and a site's is that within a sphere whose radius is about 0.4 of its atom's shortest bond.", "The gap in r²SCAN is typically 20 to 30% too narrow, by our tests."], "caution": "Some of these results are doubtful; see the notes after them.", "values": {"magnetic_order": "ferromagnetic", "kind_of_order_is_decided_in_this_method": false, "net_moment_μB_per_formula_unit": 7.0, "magnetisation_T": 0.27, "site_moments_μB": {"Gd": 6.85}}, "structure": {"cell": {"a": 10.63, "b": 10.633, "c": 10.639}, "sites": [["Gd", "4c", 0, 0.25, 0.2181], ["Y", "4a", 0.2832, 0, 0.25], ["Y", "4a", 0.7816, 0, 0.25], ["Y", "4b", 0.25, 0.2167, 0], ["Y", "4b", 0.25, 0.7176, 0], ["Y", "4c", 0, 0.25, 0.7174], ["Y", "8d", 0.0007, 0.4998, 0.9988], ["O", "8d", 0.0982, 0.1408, 0.8698], ["O", "8d", 0.0996, 0.3608, 0.3718], ["O", "8d", 0.1297, 0.4012, 0.6414], ["O", "8d", 0.1307, 0.0963, 0.139], ["O", "8d", 0.1404, 0.13, 0.5985], ["O", "8d", 0.1423, 0.3706, 0.0979]], "relaxed_in": "r²SCAN", "starting_structure": "a guess, made by putting other elements into another crystal's structure, and relaxing or resizing it with learned potentials"}, "ground_state": {"method": "r²SCAN", "program": "dft", "energy_above_hull_meV_per_atom": 1}, "notes_on_the_results": {"notes": ["The lowest orders that were compared lie within 1 meV per magnetic atom of each other, so in this method the crystal would order only below about 10 K, if at all, unless other pairs of spins couple more strongly.", "The magnetic order is undecided, since the lowest states are too close to rank with confidence. One of them has opposed spins and no net moment, and the values are for another.", "This is the lowest state found from nine collinear starts. With the full k-points, and relaxed only where that promised a gain, the best other state, in which the share of Gd–Gd pairs that are opposed is all at 5.36 Å and all at 7.06 Å, lies within 0.1 meV per Gd of it. The gap depends on the order: in r²SCAN and on the same k-points, another state, with opposed spins and no net moment, has a gap that is 0.08 eV wider."]}}